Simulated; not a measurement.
{"material": "Pbam Pb₃O₄(100) on Ia-3 Sc₂O₃(100)", "family": "junctions of semiconductors and insulators", "design": {"substrate": "Sc2O3", "film": "Pb3O4", "fit": 1}, "method": "One abrupt interface between two stoichiometric slabs in vacuum, at 0 K, with the film strained to the substrate. Indices are on the axes of each space group's standard setting. Each crystal was relaxed beforehand in r²SCAN+rVV10 in VASP. The learned potential PET-MAD ranked its faces and endings, and with D3 chose the arrangement, and but for magnetic metals and some other magnets set the film's thinning and inner displacements and each slab's far face, which DFT holds as they are. r²SCAN+rVV10 in our DFT code (PAW, 480 eV, dipole correction) relaxed up to 6 Å on each side of the interface, and the same atoms of each slab alone, for up to three pairs of endings. The values are those of the pair with the highest work of separation less the cost of its two cuts, which is the potential's less what the bare slabs gain in DFT. Band edges are those of the unstrained bulk crystals in HSE06, plus any spin–orbit shift from r²SCAN in VASP, lined up by the atoms' potentials in each slab's middle, and followed to the interface along any field there.", "check_against_measurements": {"summary": "The valence offsets were compared with published measurements on 103 pairs, whatever face was measured, and the conduction offsets on 40, many of them derived from measured gaps. They were 0.91 and 0.93 eV off (root mean square). Half of the valence offsets were within 0.38 eV, but 19 missed by over 1 eV, and the worst by 3.9 eV. Sorted afterwards, those with a face that is said to be made neutral by a partly filled plane, or with a warning of a field, did no better than predicting no change, and those with a gap of over 6 eV were about 1.2 eV off. The work and the dipole are unchecked. About a fifth of the library was added after this comparison: most of its magnets, ordered alloys and semimetals, every crystal of over 24 atoms, and those with Pr, Nd or a noble gas.", "properties": {"valence offset": {"bar": "missed, with a mean error in a change of 0.92 eV, against a bar of 0.35 and 1.76 for predicting no change", "least_change_taken_as_resolved": "0.95 eV"}, "conduction offset": {"bar": "missed, with a mean error in a change of 0.70 eV, against a bar of 0.35 and 1.42 for predicting no change", "least_change_taken_as_resolved": "0.95 eV"}}}, "warnings": ["Only those faces of Sc₂O₃ that have small cells were tried, so it may have one of lower energy.", "Nothing tests how far the two crystals would react in time, or whether this interface could be grown. Other faces, endings or oxygen contents can give very different values."], "caution": "Some of these results are doubtful; see the notes after them.", "substrate": {"formula": "Sc2O3", "space_group": "Ia-3", "lattice_lengths_A": [9.841, 9.841, 9.841], "face": "(100)", "cells_in_the_ending": 1, "outer_planes_before_relaxing": "O, Sc₂ at 1.2 Å, Sc₂ at 1.5 Å, O₇ at 2.3 Å (the cut goes through a plane of O₈, and leaves it partly filled, with O)", "on_the_relaxed_bare_face": "each element's outermost atom lies at a depth of 0.0 Å for O and 1.2 Å for Sc", "hse06_gap_eV": 5.69, "r2scan_rvv10_gap_without_spin_orbit_coupling_eV": 4.42, "spin_orbit_coupling_included": false, "bare_ionisation_energy_eV": 6.22, "bare_electron_affinity_eV": 0.53}, "film": {"formula": "Pb3O4", "space_group": "Pbam", "lattice_lengths_A": [6.808, 9.883, 3.439], "face": "(100)", "cells_in_the_ending": 1, "outer_planes_before_relaxing": "O₂, Pb₃ at 1.1 Å, O₂ at 2.2 Å", "on_the_relaxed_bare_face": "each element's outermost atom lies at a depth of 0.0 Å for Pb and 1.1 Å for O", "note": "The lattice lengths are the unstrained crystal's, and the bare levels the strained film's.", "hse06_gap_eV": 1.74, "r2scan_rvv10_gap_without_spin_orbit_coupling_eV": 1.23, "spin_orbit_coupling_included": true, "bare_ionisation_energy_eV": 5.6, "bare_electron_affinity_eV": 3.86}, "fit": "3 cells of Pb₃O₄(100) on 1 of Sc₂O₃(100), with [010] along [001], in 96.9 Å² and 307 atoms; the film is strained by −0.4% and −4.6% in the plane and +1.5% along its normal", "values": {"valence_offset_eV": 0.76, "conduction_offset_eV": -3.18, "work_of_separation_J_per_m2": 1.44, "shortest_distance_across_A": 2.07, "interface_dipole_eV": 0.14, "alignment": "straddling (type I), with the lower conduction edge in Pb₃O₄ and the higher valence edge in Pb₃O₄"}, "standard_errors": {"work_of_separation_J_per_m2": 0.07, "valence_offset_eV": 0.59, "conduction_offset_eV": 0.59, "interface_dipole_eV": 0.26}, "definitions": {"valence_offset_eV": "The film's valence edge less the substrate's.", "conduction_offset_eV": "The film's conduction edge less the substrate's.", "work_of_separation_J_per_m2": "The energy to part the interface into two relaxed slabs, with the film still strained.", "shortest_distance_across_A": "The shortest distance between an atom of the substrate and one of the film.", "interface_dipole_eV": "How far joining raises the film's levels against the substrate's, from where a common vacuum level puts them.", "standard_errors": "Rough allowances for tied endings, a field in a slab, charge in r²SCAN's bands or a semimetal's gap on the k-mesh. They aren't statistical, and leave out the method's own error."}, "search": ["the learned potential PET-MAD, with D3's dispersion, relaxed 48 placings of 2 pairs of endings, and has a work of separation of 1.55 J/m² for this one", "Sc₂O₃ ends, before relaxing and in one cell of its face, in O, Sc₂ at 1.2 Å, Sc₂ at 1.5 Å, O₇ at 2.3 Å (the cut goes through a plane of O₈, and leaves it partly filled, with O)", "Pb₃O₄ ends, before relaxing and in one cell of its face, in O₂, Pb₃ at 1.1 Å, O₂ at 2.2 Å"], "other_endings": ["in the same DFT with Sc₂O₃ ending in O₂, Sc₂ at 1.2 Å, Sc₂ at 1.5 Å, O₆ at 2.3 Å (the cut goes through a plane of O₈, and leaves it partly filled, with O₂), which ranks 0.03 J/m² behind: valence offset +1.93 eV, conduction offset −2.01 eV, dipole −0.37 eV and work of separation 1.30 J/m², with a bare ionisation energy of 7.90 eV for Sc₂O₃ and O–Sc nearest across (its joined cell's furthest atom, of Pb, moved 2.21 Å; less sure, for a rearranged joined cell and a rearranged bare slab)", "another pair of endings ties with the first, in this ranking or in the potential's alone, so its values could have come first"], "bonding": "shortest distance across 2.07 Å (O–Sc, the film's atom first); contacts within 1.17 times their covalent radii and 0.7 Å of both atoms' shortest: O–Sc 5.2 per nm² at 2.07–2.67 Å, Pb–O 2.1 per nm² at 2.10–2.32 Å, Pb–Sc 1.0 per nm² at 3.36 Å", "structure": {"cell_A": [[9.841, 0.0, 0.0], [0.0, 9.841, 0.0], [0.0, 0.0, 60.48]], "symbols": "O Sc Sc Sc Sc O O O O O O O O O O O Sc Sc Sc Sc Sc Sc Sc Sc O O O O O O O O O O O O Sc Sc Sc Sc Sc Sc Sc Sc O O O O O O O O O O O O Sc Sc Sc Sc Sc Sc Sc Sc O O O O O O O O O O O O Sc Sc Sc Sc Sc Sc Sc Sc O O O O O O O O O O O O Sc Sc Sc Sc Sc Sc Sc Sc O O O O O O O O O O O O Sc Sc Sc Sc Sc Sc Sc Sc O O O O O O O O O O O O Sc Sc Sc Sc Sc Sc Sc Sc O O O O O O O O O O O Sc Sc Sc Sc O O O Pb Pb Pb O O O O Pb Pb Pb O O O O Pb Pb Pb O O O O Pb Pb Pb O O O O Pb Pb Pb O O O O Pb Pb Pb O O O O Pb Pb Pb O O O O Pb Pb Pb O O O O Pb Pb Pb O O O O Pb Pb Pb O O O O Pb Pb Pb O O O O Pb Pb Pb O O O O Pb Pb Pb O O O O Pb Pb Pb O O O O Pb Pb Pb O O O O Pb Pb Pb O O O O Pb Pb Pb O O O O Pb Pb Pb O O O O Pb Pb Pb O O O O Pb Pb Pb O O O O Pb Pb Pb O O", "substrate_atoms": 160, "positions_from_the_learned_potential_A": [[8.39, 6.14, 7.74], [4.57, 7.18, 8.93], [9.37, 7.32, 8.9], [2.41, 0.12, 9.26], [7.64, 4.93, 9.12], [1.34, 8.16, 9.45], [8.88, 3.5, 9.81], [6.15, 6.56, 9.72], [3.66, 1.53, 9.74], [3.5, 5.94, 9.84], [8.45, 8.69, 9.9], [6.58, 0.97, 9.94], [6.22, 3.91, 10.2], [1.18, 1.06, 10.36], [8.75, 6.11, 10.4], [3.91, 8.7, 9.95], [7.35, 7.49, 11.2], [7.42, 2.4, 10.91], [2.57, 2.32, 11.24], [2.43, 7.29, 11.13], [5.1, 0.45, 10.95], [9.69, 4.53, 11.3], [9.76, 9.53, 11.19], [5.03, 5.15, 11.14], [8.8, 1.18, 12.11], [3.89, 3.72, 12.08], [5.93, 8.7, 12.08], [1.1, 6.07, 12.05], [3.43, 1.04, 12.45], [1.53, 8.73, 12.36], [6.45, 6.02, 12.43], [8.31, 3.84, 12.5], [3.75, 6.43, 12.5], [6.11, 1.56, 12.51], [8.65, 8.36, 12.59], [1.2, 3.4, 12.41], [2.49, 4.91, 13.23], [7.33, 0.06, 13.25], [9.48, 2.44, 13.6], [0.35, 7.39, 13.6], [5.26, 7.39, 13.58], [4.62, 2.43, 13.6], [7.37, 4.92, 13.96], [2.47, 9.83, 13.93], [6.09, 3.4, 14.65], [3.75, 8.32, 14.65], [1.17, 1.52, 14.65], [8.67, 6.44, 14.65], [6.44, 8.78, 14.75], [8.32, 1.07, 14.75], [3.4, 3.85, 14.75], [1.52, 5.99, 14.75], [1.07, 8.67, 15.1], [5.99, 6.09, 15.1], [3.85, 1.17, 15.1], [8.78, 3.75, 15.1], [2.46, 2.46, 16.04], [2.46, 7.38, 16.04], [7.38, 7.38, 16.04], [7.38, 2.46, 16.04], [0.0, 5.27, 16.04], [4.92, 9.49, 16.04], [4.92, 4.57, 16.04], [0.0, 0.35, 16.04], [3.85, 6.09, 16.98], [8.78, 8.67, 16.98], [1.07, 3.75, 16.98], [5.99, 1.17, 16.98], [8.32, 5.99, 17.33], [6.44, 3.85, 17.33], [1.52, 1.07, 17.33], [3.4, 8.78, 17.33], [8.67, 1.52, 17.44], [1.17, 6.44, 17.44], [3.75, 3.4, 17.44], [6.09, 8.32, 17.44], [7.38, 0.0, 18.15], [2.46, 4.92, 18.15], [4.57, 7.38, 18.5], [5.27, 2.46, 18.5], [0.35, 2.46, 18.5], [9.49, 7.38, 18.5], [2.46, 0.0, 18.85], [7.38, 4.92, 18.85], [1.17, 8.32, 19.57], [8.67, 3.4, 19.57], [6.09, 6.44, 19.57], [3.75, 1.52, 19.57], [1.52, 3.85, 19.67], [3.4, 5.99, 19.67], [8.32, 8.78, 19.67], [6.44, 1.07, 19.67], [5.99, 3.75, 20.02], [1.07, 1.17, 20.02], [8.78, 6.09, 20.02], [3.85, 8.67, 20.02], [7.38, 7.38, 20.96], [7.38, 2.46, 20.96], [2.46, 2.46, 20.96], [2.46, 7.38, 20.96], [4.92, 0.35, 20.96], [0.0, 4.57, 20.96], [0.0, 9.49, 20.96], [4.92, 5.27, 20.96], [8.78, 1.17, 21.9], [3.85, 3.75, 21.9], [5.99, 8.67, 21.9], [1.07, 6.09, 21.9], [3.4, 1.07, 22.25], [1.52, 8.78, 22.25], [6.44, 5.99, 22.25], [8.32, 3.85, 22.25], [3.75, 6.44, 22.36], [6.09, 1.52, 22.36], [8.67, 8.32, 22.36], [1.17, 3.4, 22.36], [2.47, 4.91, 23.06], [7.38, 0.03, 23.08], [9.48, 2.46, 23.46], [0.36, 7.41, 23.45], [5.24, 7.4, 23.43], [4.58, 2.46, 23.42], [7.38, 4.94, 23.8], [2.47, 9.8, 23.79], [6.1, 3.43, 24.42], [3.74, 8.3, 24.51], [1.17, 1.47, 24.45], [8.68, 6.46, 24.64], [6.41, 8.82, 24.55], [8.31, 1.09, 24.61], [3.39, 3.82, 24.53], [1.54, 6.02, 24.54], [1.03, 8.67, 24.93], [5.99, 6.13, 24.9], [3.89, 1.15, 24.89], [8.78, 3.79, 24.97], [2.51, 2.37, 25.8], [2.47, 7.37, 26.04], [7.28, 7.56, 25.83], [7.33, 2.55, 25.91], [0.18, 5.34, 25.79], [4.84, 9.46, 25.98], [4.89, 4.64, 25.85], [9.82, 0.31, 25.9], [3.71, 5.96, 26.72], [8.66, 8.76, 26.77], [1.15, 3.76, 26.63], [5.94, 1.22, 26.95], [6.37, 3.92, 27.07], [1.43, 1.16, 27.19], [3.28, 8.92, 27.09], [8.59, 1.63, 27.35], [1.14, 6.33, 27.27], [3.7, 3.3, 27.16], [6.09, 8.37, 27.18], [7.3, 9.8, 27.84], [2.49, 4.86, 27.92], [5.25, 2.72, 28.25], [0.4, 2.57, 28.01], [1.37, 3.75, 29.32], [4.9, 2.78, 52.74], [7.83, 4.41, 52.69], [2.83, 2.78, 51.62], [5.9, 4.42, 51.79], [8.92, 2.77, 51.65], [3.99, 4.42, 50.59], [6.83, 2.77, 50.58], [1.88, 2.78, 49.38], [8.94, 4.42, 49.28], [4.12, 2.77, 48.25], [0.99, 4.42, 48.23], [7.7, 2.78, 48.24], [2.89, 4.41, 47.2], [0.1, 2.77, 47.09], [5.02, 2.77, 45.92], [7.81, 4.41, 45.82], [2.8, 2.78, 44.83], [5.91, 4.41, 44.78], [9.02, 2.77, 44.74], [4.01, 4.42, 43.74], [6.8, 2.78, 43.64], [1.88, 2.78, 42.47], [8.93, 4.42, 42.37], [4.1, 2.77, 41.36], [0.99, 4.42, 41.33], [7.72, 2.78, 41.28], [2.89, 4.41, 40.28], [0.1, 2.77, 40.18], [5.02, 2.77, 39.01], [7.81, 4.41, 38.91], [2.8, 2.78, 37.92], [5.91, 4.41, 37.87], [9.02, 2.77, 37.83], [4.01, 4.42, 36.83], [6.8, 2.78, 36.73], [1.88, 2.78, 35.56], [8.93, 4.42, 35.46], [4.1, 2.77, 34.43], [0.99, 4.42, 34.4], [7.66, 2.78, 34.49], [2.9, 4.45, 33.39], [0.13, 2.77, 33.23], [5.11, 2.86, 32.16], [7.86, 4.44, 31.98], [2.84, 2.76, 30.9], [5.91, 4.49, 30.93], [9.03, 2.76, 31.13], [4.15, 4.26, 29.7], [6.72, 2.73, 29.83], [4.9, 9.34, 52.74], [7.83, 1.13, 52.69], [2.83, 9.34, 51.62], [5.9, 1.13, 51.79], [8.92, 9.33, 51.65], [3.99, 1.14, 50.59], [6.83, 9.33, 50.58], [1.88, 9.34, 49.38], [8.94, 1.14, 49.28], [4.12, 9.33, 48.25], [0.99, 1.14, 48.23], [7.7, 9.34, 48.24], [2.89, 1.13, 47.2], [0.1, 9.34, 47.09], [5.02, 9.33, 45.92], [7.81, 1.13, 45.82], [2.8, 9.34, 44.83], [5.91, 1.13, 44.78], [9.02, 9.33, 44.74], [4.01, 1.14, 43.74], [6.8, 9.34, 43.64], [1.88, 9.34, 42.47], [8.93, 1.14, 42.37], [4.1, 9.33, 41.36], [0.99, 1.14, 41.33], [7.72, 9.34, 41.28], [2.89, 1.13, 40.28], [0.1, 9.34, 40.18], [5.02, 9.33, 39.01], [7.81, 1.13, 38.91], [2.8, 9.34, 37.92], [5.91, 1.13, 37.87], [9.02, 9.33, 37.83], [4.01, 1.14, 36.83], [6.8, 9.34, 36.73], [1.88, 9.34, 35.56], [8.93, 1.14, 35.46], [4.11, 9.31, 34.24], [1.01, 1.14, 34.43], [7.66, 9.34, 34.45], [2.9, 1.15, 33.38], [0.1, 9.34, 33.29], [5.29, 9.31, 32.17], [7.85, 1.12, 32.12], [2.72, 9.43, 29.07], [5.91, 1.15, 31.1], [9.14, 9.36, 31.15], [4.26, 1.28, 29.6], [7.0, 9.47, 29.83], [4.9, 6.06, 52.74], [7.83, 7.69, 52.69], [2.83, 6.06, 51.62], [5.9, 7.7, 51.79], [8.92, 6.05, 51.65], [3.99, 7.7, 50.59], [6.83, 6.05, 50.58], [1.88, 6.06, 49.38], [8.94, 7.7, 49.28], [4.12, 6.05, 48.25], [0.99, 7.7, 48.23], [7.7, 6.06, 48.24], [2.89, 7.69, 47.2], [0.1, 6.06, 47.09], [5.02, 6.05, 45.92], [7.81, 7.69, 45.82], [2.8, 6.06, 44.83], [5.91, 7.7, 44.78], [9.02, 6.05, 44.74], [4.01, 7.7, 43.74], [6.8, 6.06, 43.64], [1.88, 6.06, 42.47], [8.93, 7.7, 42.37], [4.1, 6.05, 41.36], [0.99, 7.7, 41.33], [7.72, 6.06, 41.28], [2.89, 7.69, 40.28], [0.1, 6.06, 40.18], [5.02, 6.05, 39.01], [7.81, 7.69, 38.91], [2.8, 6.06, 37.92], [5.91, 7.7, 37.87], [9.02, 6.05, 37.83], [4.01, 7.7, 36.83], [6.8, 6.06, 36.73], [1.88, 6.06, 35.56], [8.93, 7.7, 35.46], [4.11, 6.04, 34.63], [0.98, 7.7, 34.45], [7.72, 6.07, 34.37], [2.86, 7.62, 33.33], [0.11, 6.07, 33.25], [5.02, 6.11, 32.08], [7.87, 7.72, 31.94], [2.88, 6.35, 31.34], [5.94, 7.75, 30.79], [9.01, 6.07, 30.88], [3.99, 7.76, 29.98], [6.91, 6.08, 29.86]], "relaxed_positions_A": [[8.39, 6.14, 7.74], [4.57, 7.18, 8.93], [9.37, 7.32, 8.9], [2.41, 0.12, 9.26], [7.64, 4.93, 9.12], [1.34, 8.16, 9.45], [8.88, 3.5, 9.81], [6.15, 6.56, 9.72], [3.66, 1.53, 9.74], [3.5, 5.94, 9.84], [8.45, 8.69, 9.9], [6.58, 0.97, 9.94], [6.22, 3.91, 10.2], [1.18, 1.06, 10.36], [8.75, 6.11, 10.4], [3.91, 8.7, 9.95], [7.35, 7.49, 11.2], [7.42, 2.4, 10.91], [2.57, 2.32, 11.24], [2.43, 7.29, 11.13], [5.1, 0.45, 10.95], [9.69, 4.53, 11.3], [9.76, 9.53, 11.19], [5.03, 5.15, 11.14], [8.8, 1.18, 12.11], [3.89, 3.72, 12.08], [5.93, 8.7, 12.08], [1.1, 6.07, 12.05], [3.43, 1.04, 12.45], [1.53, 8.73, 12.36], [6.45, 6.02, 12.43], [8.31, 3.84, 12.5], [3.75, 6.43, 12.5], [6.11, 1.56, 12.51], [8.65, 8.36, 12.59], [1.2, 3.4, 12.41], [2.49, 4.91, 13.23], [7.33, 0.06, 13.25], [9.48, 2.44, 13.6], [0.35, 7.39, 13.6], [5.26, 7.39, 13.58], [4.62, 2.43, 13.6], [7.37, 4.92, 13.96], [2.47, 9.83, 13.93], [6.09, 3.4, 14.65], [3.75, 8.32, 14.65], [1.17, 1.52, 14.65], [8.67, 6.44, 14.65], [6.44, 8.78, 14.75], [8.32, 1.07, 14.75], [3.4, 3.85, 14.75], [1.52, 5.99, 14.75], [1.07, 8.67, 15.1], [5.99, 6.09, 15.1], [3.85, 1.17, 15.1], [8.78, 3.75, 15.1], [2.46, 2.46, 16.04], [2.46, 7.38, 16.04], [7.38, 7.38, 16.04], [7.38, 2.46, 16.04], [0.0, 5.27, 16.04], [4.92, 9.49, 16.04], [4.92, 4.57, 16.04], [0.0, 0.35, 16.04], [3.85, 6.09, 16.98], [8.78, 8.67, 16.98], [1.07, 3.75, 16.98], [5.99, 1.17, 16.98], [8.32, 5.99, 17.33], [6.44, 3.85, 17.33], [1.52, 1.07, 17.33], [3.4, 8.78, 17.33], [8.67, 1.52, 17.44], [1.17, 6.44, 17.44], [3.75, 3.4, 17.44], [6.09, 8.32, 17.44], [7.38, 0.0, 18.15], [2.46, 4.92, 18.15], [4.57, 7.38, 18.5], [5.27, 2.46, 18.5], [0.35, 2.46, 18.5], [9.49, 7.38, 18.5], [2.46, 0.0, 18.85], [7.38, 4.92, 18.85], [1.17, 8.32, 19.57], [8.67, 3.4, 19.57], [6.09, 6.44, 19.57], [3.75, 1.52, 19.57], [1.52, 3.85, 19.67], [3.4, 5.99, 19.67], [8.32, 8.78, 19.67], [6.44, 1.07, 19.67], [5.99, 3.75, 20.02], [1.07, 1.17, 20.02], [8.78, 6.09, 20.02], [3.85, 8.67, 20.02], [7.38, 7.38, 20.96], [7.38, 2.46, 20.96], [2.46, 2.46, 20.96], [2.46, 7.38, 20.96], [4.92, 0.35, 20.96], [0.0, 4.57, 20.96], [0.0, 9.49, 20.96], [4.92, 5.27, 20.96], [8.78, 1.17, 21.9], [3.85, 3.75, 21.9], [5.99, 8.67, 21.9], [1.07, 6.09, 21.9], [3.4, 1.07, 22.25], [1.52, 8.78, 22.25], [6.44, 5.99, 22.25], [8.32, 3.85, 22.25], [3.75, 6.44, 22.36], [6.09, 1.52, 22.36], [8.67, 8.32, 22.36], [1.17, 3.4, 22.36], [2.47, 4.91, 23.05], [7.38, 0.02, 23.06], [9.49, 2.46, 23.44], [0.36, 7.41, 23.43], [5.24, 7.39, 23.41], [4.58, 2.46, 23.4], [7.39, 4.94, 23.79], [2.48, 9.8, 23.78], [6.11, 3.43, 24.43], [3.74, 8.3, 24.52], [1.17, 1.48, 24.46], [8.69, 6.46, 24.64], [6.41, 8.81, 24.56], [8.31, 1.09, 24.61], [3.4, 3.82, 24.55], [1.55, 6.02, 24.54], [1.04, 8.67, 24.93], [5.99, 6.13, 24.91], [3.9, 1.15, 24.9], [8.79, 3.78, 24.97], [2.52, 2.39, 25.79], [2.46, 7.37, 26.02], [7.28, 7.55, 25.82], [7.35, 2.54, 25.87], [0.17, 5.33, 25.77], [4.85, 9.45, 25.96], [4.9, 4.64, 25.85], [9.83, 0.3, 25.88], [3.69, 5.95, 26.73], [8.66, 8.76, 26.76], [1.16, 3.77, 26.63], [5.95, 1.21, 26.94], [6.39, 3.91, 27.08], [1.44, 1.15, 27.2], [3.28, 8.92, 27.1], [8.59, 1.63, 27.35], [1.12, 6.33, 27.28], [3.71, 3.29, 27.2], [6.09, 8.35, 27.19], [7.31, 9.78, 27.82], [2.47, 4.86, 27.91], [5.28, 2.68, 28.2], [0.39, 2.57, 27.98], [1.33, 3.72, 29.33], [4.88, 2.78, 52.74], [7.81, 4.42, 52.69], [2.81, 2.78, 51.62], [5.87, 4.42, 51.79], [8.89, 2.78, 51.65], [3.96, 4.42, 50.59], [6.8, 2.78, 50.58], [1.86, 2.78, 49.37], [8.91, 4.42, 49.28], [4.09, 2.78, 48.25], [0.96, 4.42, 48.23], [7.67, 2.78, 48.23], [2.86, 4.42, 47.2], [0.07, 2.78, 47.09], [4.99, 2.78, 45.92], [7.78, 4.42, 45.82], [2.77, 2.78, 44.83], [5.88, 4.42, 44.78], [8.99, 2.77, 44.74], [3.98, 4.42, 43.74], [6.77, 2.78, 43.64], [1.85, 2.78, 42.47], [8.9, 4.42, 42.37], [4.07, 2.78, 41.36], [0.96, 4.42, 41.33], [7.69, 2.79, 41.28], [2.86, 4.42, 40.28], [0.07, 2.78, 40.18], [4.99, 2.78, 39.01], [7.78, 4.42, 38.91], [2.77, 2.78, 37.92], [5.88, 4.42, 37.87], [8.99, 2.77, 37.83], [3.98, 4.42, 36.83], [6.77, 2.78, 36.73], [1.85, 2.78, 35.56], [8.9, 4.42, 35.45], [4.06, 2.78, 34.43], [0.96, 4.42, 34.4], [7.66, 2.78, 34.44], [2.86, 4.45, 33.38], [0.07, 2.79, 33.25], [5.09, 2.88, 32.19], [7.82, 4.48, 31.98], [2.77, 2.79, 30.89], [5.85, 4.51, 30.95], [8.95, 2.79, 31.09], [4.02, 4.39, 29.82], [6.69, 2.78, 29.86], [4.88, 9.34, 52.74], [7.81, 1.14, 52.69], [2.81, 9.34, 51.62], [5.87, 1.14, 51.79], [8.89, 9.34, 51.65], [3.96, 1.14, 50.59], [6.8, 9.34, 50.58], [1.86, 9.34, 49.37], [8.91, 1.14, 49.28], [4.09, 9.34, 48.25], [0.96, 1.14, 48.23], [7.67, 9.34, 48.23], [2.86, 1.14, 47.2], [0.07, 9.34, 47.09], [4.99, 9.34, 45.92], [7.78, 1.13, 45.82], [2.77, 9.34, 44.83], [5.88, 1.14, 44.78], [8.99, 9.33, 44.74], [3.98, 1.14, 43.74], [6.77, 9.34, 43.64], [1.85, 9.34, 42.47], [8.9, 1.14, 42.37], [4.07, 9.34, 41.36], [0.96, 1.14, 41.33], [7.69, 9.35, 41.28], [2.86, 1.14, 40.28], [0.07, 9.34, 40.18], [4.99, 9.34, 39.01], [7.78, 1.13, 38.91], [2.77, 9.34, 37.92], [5.88, 1.14, 37.87], [8.99, 9.33, 37.83], [3.98, 1.14, 36.83], [6.77, 9.34, 36.73], [1.85, 9.34, 35.56], [8.9, 1.14, 35.45], [4.07, 9.32, 34.26], [0.97, 1.14, 34.43], [7.65, 9.34, 34.41], [2.86, 1.15, 33.4], [0.06, 9.34, 33.3], [5.26, 9.33, 32.18], [7.81, 1.14, 32.12], [2.67, 9.5, 29.02], [5.85, 1.17, 31.11], [9.09, 9.39, 31.13], [4.24, 1.33, 29.61], [6.97, 9.51, 29.85], [4.88, 6.06, 52.74], [7.81, 7.7, 52.69], [2.81, 6.06, 51.62], [5.87, 7.7, 51.79], [8.89, 6.06, 51.65], [3.96, 7.7, 50.59], [6.8, 6.06, 50.58], [1.86, 6.06, 49.37], [8.91, 7.7, 49.28], [4.09, 6.06, 48.25], [0.96, 7.7, 48.23], [7.67, 6.06, 48.23], [2.86, 7.7, 47.2], [0.07, 6.06, 47.09], [4.99, 6.06, 45.92], [7.78, 7.7, 45.82], [2.77, 6.06, 44.83], [5.88, 7.7, 44.78], [8.99, 6.05, 44.74], [3.98, 7.7, 43.74], [6.77, 6.06, 43.64], [1.85, 6.06, 42.47], [8.9, 7.7, 42.37], [4.07, 6.06, 41.36], [0.96, 7.7, 41.33], [7.69, 6.07, 41.28], [2.86, 7.7, 40.28], [0.07, 6.06, 40.18], [4.99, 6.06, 39.01], [7.78, 7.7, 38.91], [2.77, 6.06, 37.92], [5.88, 7.7, 37.87], [8.99, 6.05, 37.83], [3.98, 7.7, 36.83], [6.77, 6.06, 36.73], [1.85, 6.06, 35.56], [8.9, 7.7, 35.45], [4.07, 6.05, 34.57], [0.96, 7.7, 34.44], [7.72, 6.07, 34.31], [2.83, 7.64, 33.34], [0.06, 6.08, 33.27], [4.97, 6.16, 32.08], [7.84, 7.73, 31.91], [2.86, 6.36, 31.25], [5.9, 7.79, 30.77], [8.95, 6.09, 30.81], [3.97, 7.81, 29.97], [6.86, 6.09, 29.85]], "largest_force_eV_per_A": 0.053}, "notes_on_the_results": {"warnings": ["Sc₂O₃'s bare levels, and so the dipole, are those of its partly filled plane, and may be far from a real surface's. So may the line-up, where the crystals hardly bond.", "The joined cell has rearranged, moving an atom of Pb in Pb₃O₄ by 2.0 Å, and another search could end elsewhere.", "Alone, the slab of Pb₃O₄ has rearranged, moving an atom of Pb by 3.1 Å. Its bare levels are that slab's, and the work is measured against it."]}, "run_times": ["structure search with the learned potential PET-MAD and D3 (307 atoms): 1,354 s on 16 vCPUs (AMD EPYC).", "r²SCAN+rVV10 potentials and edges of a bulk crystal in our DFT code, 2 runs (14 to 40 atoms): 8 to 10 s each on 16 vCPUs (AMD EPYC, Intel Xeon).", "HSE06 band edges of a bulk crystal in our DFT code (40 atoms): 41 s on 60 vCPUs (AMD EPYC).", "HSE06 band edges of a bulk crystal in our DFT code (14 atoms): 11 s on 16 vCPUs (Intel Xeon).", "r²SCAN+rVV10 relaxation of a slab in our DFT code, 5 runs (147 to 307 atoms): 117 to 1,408 s each on 16 vCPUs (AMD EPYC, Intel Xeon).", "r²SCAN+rVV10 single point of a slab in our DFT code, 5 runs (147 to 307 atoms): 59 to 499 s each on 16 vCPUs (AMD EPYC, Intel Xeon)."]}